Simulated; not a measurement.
{"material": "P4mm BaTiO₃(100) on F-43m NbFeSb(110)", "family": "junctions of semiconductors and insulators", "design": {"substrate": "NbFeSb", "film": "BaTiO3", "fit": 1}, "method": "One abrupt interface between two stoichiometric slabs in vacuum, at 0 K, with the film strained to the substrate. Indices are on the axes of each space group's standard setting. Each crystal was relaxed beforehand in r²SCAN+rVV10 in VASP. The learned potential PET-MAD ranked its faces and endings, and with D3 chose the arrangement, and but for magnetic metals and some other magnets set the film's thinning and inner displacements and each slab's far face, which DFT holds as they are. r²SCAN+rVV10 in our DFT code (PAW, 480 eV, dipole correction) relaxed up to 6 Å on each side of the interface, and the same atoms of each slab alone, for up to three pairs of endings. The values are those of the pair with the highest work of separation less the cost of its two cuts, which is the potential's less what the bare slabs gain in DFT. Band edges are those of the unstrained bulk crystals in HSE06, plus any spin–orbit shift from r²SCAN in VASP, lined up by the atoms' potentials in each slab's middle, and followed to the interface along any field there.", "check_against_measurements": {"summary": "The valence offsets were compared with published measurements on 103 pairs, whatever face was measured, and the conduction offsets on 40, many of them derived from measured gaps. They were 0.91 and 0.93 eV off (root mean square). Half of the valence offsets were within 0.38 eV, but 19 missed by over 1 eV, and the worst by 3.9 eV. Sorted afterwards, those with a face that is said to be made neutral by a partly filled plane, or with a warning of a field, did no better than predicting no change, and those with a gap of over 6 eV were about 1.2 eV off. The work and the dipole are unchecked. About a fifth of the library was added after this comparison: most of its magnets, ordered alloys and semimetals, every crystal of over 24 atoms, and those with Pr, Nd or a noble gas.", "properties": {"valence offset": {"bar": "missed, with a mean error in a change of 0.92 eV, against a bar of 0.35 and 1.76 for predicting no change", "least_change_taken_as_resolved": "0.95 eV"}, "conduction offset": {"bar": "missed, with a mean error in a change of 0.70 eV, against a bar of 0.35 and 1.42 for predicting no change", "least_change_taken_as_resolved": "0.95 eV"}}}, "known_limit": "Our DFT code often warns that a k-mesh, which is shifted off Γ, lacks the crystal's symmetry. For 107 bulk crystals with that warning, the HSE06 gaps were within 0.1 eV of VASP's. Its effect on the slabs is untested.", "warnings": ["Nothing tests how far the two crystals would react in time, or whether this interface could be grown. Other faces, endings or oxygen contents can give very different values."], "caution": "Some of these results are doubtful; see the notes after them.", "substrate": {"formula": "NbFeSb", "space_group": "F-43m", "lattice_lengths_A": [5.91, 5.91, 5.91], "face": "(110)", "cells_in_the_ending": 1, "outer_planes_before_relaxing": "NbFeSb, NbFeSb at 2.1 Å", "on_the_relaxed_bare_face": "each element's outermost atom lies at a depth of 0.0 Å for Sb, 0.3 Å for Nb and 0.3 Å for Fe", "hse06_gap_eV": 1.26, "r2scan_rvv10_gap_without_spin_orbit_coupling_eV": 0.75, "spin_orbit_coupling_included": true, "bare_ionisation_energy_eV": 4.7, "bare_electron_affinity_eV": 3.44}, "film": {"formula": "BaTiO3", "space_group": "P4mm", "lattice_lengths_A": [3.976, 3.976, 4.038], "face": "(100)", "cells_in_the_ending": 1, "outer_planes_before_relaxing": "TiO₂, BaO at 2.0 Å", "on_the_relaxed_bare_face": "each element's outermost atom lies at a depth of 0.0 Å for O, 0.1 Å for Ti and 1.9 Å for Ba", "note": "The lattice lengths are the unstrained crystal's, and the bare levels the strained film's.", "hse06_gap_eV": 3.28, "r2scan_rvv10_gap_without_spin_orbit_coupling_eV": 2.21, "spin_orbit_coupling_included": true, "bare_ionisation_energy_eV": 7.46, "bare_electron_affinity_eV": 4.17}, "fit": "3 cells of BaTiO₃(100) on 2 of NbFeSb(110), with [001] along [1-10], in 49.4 Å² and 141 atoms; the film is strained by +3.5% and −0.9% in the plane and −0.4% along its normal", "values": {"valence_offset_eV": -2.66, "conduction_offset_eV": -0.63, "work_of_separation_J_per_m2": 1.7, "shortest_distance_across_A": 1.97, "interface_dipole_eV": 0.1, "alignment": "staggered (type II), with the lower conduction edge in BaTiO₃ and the higher valence edge in NbFeSb"}, "standard_errors": {"valence_offset_eV": 0.2, "conduction_offset_eV": 0.2, "interface_dipole_eV": 0.2}, "definitions": {"valence_offset_eV": "The film's valence edge less the substrate's.", "conduction_offset_eV": "The film's conduction edge less the substrate's.", "work_of_separation_J_per_m2": "The energy to part the interface into two relaxed slabs, with the film still strained.", "shortest_distance_across_A": "The shortest distance between an atom of the substrate and one of the film.", "interface_dipole_eV": "How far joining raises the film's levels against the substrate's, from where a common vacuum level puts them.", "standard_errors": "Rough allowances for tied endings, a field in a slab, charge in r²SCAN's bands or a semimetal's gap on the k-mesh. They aren't statistical, and leave out the method's own error."}, "search": ["the learned potential PET-MAD, with D3's dispersion, relaxed 32 placings of 2 pairs of endings, and has a work of separation of 1.84 J/m² for this one", "NbFeSb ends, before relaxing and in one cell of its face, in NbFeSb, NbFeSb at 2.1 Å", "BaTiO₃ ends, before relaxing and in one cell of its face, in TiO₂, BaO at 2.0 Å"], "other_endings": ["in the same DFT with BaTiO₃ ending in BaO, TiO₂ at 2.0 Å, which ranks 0.56 J/m² behind: valence offset −2.88 eV, conduction offset −0.85 eV, dipole −3.63 eV and work of separation 1.13 J/m², with a bare ionisation energy of 3.95 eV for BaTiO₃ and O–Nb nearest across (its joined cell's furthest atom, of O, moved 1.09 Å; less sure, for a field in a slab, charge in r²SCAN's own bands, states deep in a bare slab's gap and the start of a reaction or of mixing)"], "bonding": "shortest distance across 1.97 Å (O–Fe, the film's atom first); contacts within 1.17 times their covalent radii and 0.7 Å of both atoms' shortest: O–Fe 2.0 per nm² at 1.97 Å, O–Nb 6.1 per nm² at 2.05–2.17 Å, Ti–Fe 2.0 per nm² at 2.32 Å, Ti–Sb 4.0 per nm² at 3.25–3.33 Å", "structure": {"cell_A": [[4.179, 0.0, 0.0], [0.0, 11.82, 0.0], [0.0, 0.0, 56.0]], "symbols": "Nb Fe Sb Nb Fe Sb Nb Fe Sb Nb Fe Sb Nb Fe Sb Nb Fe Sb Nb Fe Sb Nb Fe Sb Nb Fe Sb Nb Fe Sb Nb Fe Sb Nb Fe Sb Nb Fe Sb Nb Fe Sb Nb Fe Sb Nb Fe Sb Nb Fe Sb Nb Fe Sb Nb Fe Sb Nb Fe Sb Nb Fe Sb Nb Fe Sb Ba O Ti O O Ba O Ti O O Ba O Ti O O Ba O Ti O O Ba O Ti O O Ba O Ti O O Ba O Ti O O Ba O Ti O O Ba O Ti O O Ba O Ti O O Ba O Ti O O Ba O Ti O O Ba O Ti O O Ba O Ti O O Ba O Ti O O", "substrate_atoms": 66, "positions_from_the_learned_potential_A": [[4.18, 0.05, 7.73], [2.09, 1.48, 7.8], [4.18, 3.04, 7.44], [2.09, 2.96, 9.64], [0.0, 4.49, 9.7], [2.09, 0.0, 9.77], [0.0, 0.02, 11.83], [2.09, 1.49, 11.84], [4.18, 2.97, 11.77], [2.09, 2.96, 13.9], [0.0, 4.43, 13.9], [2.09, 5.91, 13.9], [0.0, 0.0, 15.99], [2.09, 1.48, 15.99], [0.0, 2.96, 15.99], [2.09, 2.96, 18.07], [0.0, 4.43, 18.07], [2.09, 0.0, 18.07], [0.0, 0.0, 20.16], [2.09, 1.48, 20.16], [0.0, 2.96, 20.16], [2.09, 2.96, 22.25], [0.0, 4.43, 22.25], [2.09, 0.0, 22.25], [4.17, 0.02, 24.36], [2.09, 1.49, 24.35], [0.01, 2.96, 24.34], [2.11, 2.94, 26.43], [0.05, 4.41, 26.4], [2.06, 0.03, 26.51], [4.12, 0.02, 28.66], [2.05, 1.38, 28.75], [0.01, 2.99, 28.45], [4.18, 5.96, 7.73], [2.09, 7.39, 7.8], [4.18, 8.95, 7.44], [2.09, 8.87, 9.64], [0.0, 10.4, 9.7], [2.09, 5.91, 9.77], [0.0, 5.93, 11.83], [2.09, 7.4, 11.84], [4.18, 8.88, 11.77], [2.09, 8.87, 13.9], [0.0, 10.34, 13.9], [2.09, 11.82, 13.9], [0.0, 5.91, 15.99], [2.09, 7.39, 15.99], [0.0, 8.87, 15.99], [2.09, 8.87, 18.07], [0.0, 10.34, 18.07], [2.09, 5.91, 18.07], [0.0, 5.91, 20.16], [2.09, 7.39, 20.16], [0.0, 8.87, 20.16], [2.09, 8.87, 22.25], [0.0, 10.34, 22.25], [2.09, 5.91, 22.25], [0.02, 5.91, 24.37], [2.08, 7.38, 24.33], [4.16, 8.87, 24.32], [2.05, 8.91, 26.35], [4.14, 10.41, 26.36], [2.15, 5.88, 26.49], [0.33, 6.02, 29.0], [1.97, 7.44, 28.38], [4.09, 8.93, 28.4], [4.16, 1.52, 48.51], [1.91, 3.5, 48.56], [2.11, 3.49, 46.68], [3.96, 3.49, 46.67], [1.94, 1.53, 46.65], [4.13, 1.51, 44.64], [1.93, 3.51, 44.65], [2.12, 3.44, 42.69], [3.94, 3.51, 42.69], [1.93, 1.56, 42.69], [4.13, 1.5, 40.71], [1.93, 3.51, 40.71], [2.12, 3.44, 38.73], [3.94, 3.51, 38.73], [1.93, 1.56, 38.73], [4.13, 1.5, 36.75], [1.93, 3.51, 36.75], [2.1, 3.46, 34.82], [3.91, 3.47, 34.78], [1.91, 1.54, 34.77], [4.09, 1.52, 32.78], [1.84, 3.5, 32.8], [2.04, 3.5, 30.92], [3.8, 3.57, 31.04], [1.94, 1.55, 30.72], [4.16, 5.46, 48.51], [1.91, 7.44, 48.56], [2.11, 7.43, 46.68], [3.96, 7.43, 46.67], [1.94, 5.47, 46.65], [4.13, 5.45, 44.64], [1.93, 7.45, 44.65], [2.12, 7.38, 42.69], [3.94, 7.45, 42.69], [1.93, 5.5, 42.69], [4.13, 5.44, 40.71], [1.93, 7.45, 40.71], [2.12, 7.38, 38.73], [3.94, 7.45, 38.73], [1.93, 5.5, 38.73], [4.13, 5.44, 36.75], [1.93, 7.45, 36.75], [2.12, 7.4, 34.77], [3.94, 7.46, 34.78], [1.93, 5.47, 34.79], [4.13, 5.48, 32.85], [1.95, 7.4, 32.82], [2.17, 7.52, 30.7], [4.0, 7.16, 30.8], [1.63, 5.37, 30.53], [4.16, 9.4, 48.51], [1.91, 11.38, 48.56], [2.11, 11.37, 46.68], [3.96, 11.37, 46.67], [1.94, 9.41, 46.65], [4.13, 9.39, 44.64], [1.93, 11.39, 44.65], [2.12, 11.32, 42.69], [3.94, 11.39, 42.69], [1.93, 9.44, 42.69], [4.13, 9.38, 40.71], [1.93, 11.39, 40.71], [2.12, 11.32, 38.73], [3.94, 11.39, 38.73], [1.93, 9.44, 38.73], [4.13, 9.38, 36.75], [1.93, 11.39, 36.75], [2.11, 11.35, 34.83], [3.93, 11.37, 34.75], [1.93, 9.45, 34.73], [4.14, 9.35, 32.79], [1.96, 11.47, 32.74], [2.01, 11.32, 30.87], [4.09, 11.41, 30.63], [2.02, 9.45, 30.93]], "relaxed_positions_A": [[4.18, 0.05, 7.73], [2.09, 1.48, 7.8], [4.18, 3.04, 7.44], [2.09, 2.96, 9.64], [0.0, 4.49, 9.7], [2.09, 0.0, 9.77], [0.0, 0.02, 11.83], [2.09, 1.49, 11.84], [4.18, 2.97, 11.77], [2.09, 2.96, 13.9], [0.0, 4.43, 13.9], [2.09, 5.91, 13.9], [0.0, 0.0, 15.99], [2.09, 1.48, 15.99], [0.0, 2.96, 15.99], [2.09, 2.96, 18.07], [0.0, 4.43, 18.07], [2.09, 0.0, 18.07], [0.0, 0.0, 20.16], [2.09, 1.48, 20.16], [0.0, 2.96, 20.16], [2.09, 2.96, 22.25], [0.0, 4.43, 22.25], [2.09, 0.0, 22.25], [4.17, 0.02, 24.35], [2.09, 1.51, 24.37], [0.0, 2.96, 24.33], [2.1, 2.96, 26.42], [0.04, 4.38, 26.44], [2.06, 0.04, 26.49], [4.12, -0.02, 28.64], [2.03, 1.32, 28.81], [-0.01, 2.91, 28.45], [4.18, 5.96, 7.73], [2.09, 7.39, 7.8], [4.18, 8.95, 7.44], [2.09, 8.87, 9.64], [0.0, 10.4, 9.7], [2.09, 5.91, 9.77], [0.0, 5.93, 11.83], [2.09, 7.4, 11.84], [4.18, 8.88, 11.77], [2.09, 8.87, 13.9], [0.0, 10.34, 13.9], [2.09, 11.82, 13.9], [0.0, 5.91, 15.99], [2.09, 7.39, 15.99], [0.0, 8.87, 15.99], [2.09, 8.87, 18.07], [0.0, 10.34, 18.07], [2.09, 5.91, 18.07], [0.0, 5.91, 20.16], [2.09, 7.39, 20.16], [0.0, 8.87, 20.16], [2.09, 8.87, 22.25], [0.0, 10.34, 22.25], [2.09, 5.91, 22.25], [0.02, 5.91, 24.37], [2.09, 7.37, 24.35], [4.17, 8.86, 24.31], [2.06, 8.93, 26.32], [4.15, 10.42, 26.35], [2.14, 5.89, 26.51], [0.33, 6.05, 29.03], [2.0, 7.45, 28.41], [4.12, 8.88, 28.34], [4.15, 1.49, 48.53], [1.9, 3.47, 48.58], [2.1, 3.46, 46.69], [3.96, 3.46, 46.69], [1.93, 1.5, 46.67], [4.13, 1.48, 44.66], [1.92, 3.48, 44.67], [2.11, 3.41, 42.7], [3.93, 3.48, 42.71], [1.92, 1.53, 42.71], [4.12, 1.47, 40.72], [1.92, 3.48, 40.73], [2.11, 3.41, 38.74], [3.93, 3.48, 38.75], [1.92, 1.53, 38.75], [4.12, 1.47, 36.77], [1.92, 3.48, 36.77], [2.1, 3.44, 34.82], [3.91, 3.44, 34.79], [1.91, 1.51, 34.8], [4.08, 1.5, 32.78], [1.85, 3.46, 32.82], [2.03, 3.47, 30.93], [3.81, 3.54, 31.02], [1.94, 1.51, 30.78], [4.15, 5.43, 48.53], [1.9, 7.41, 48.58], [2.1, 7.4, 46.69], [3.96, 7.4, 46.69], [1.93, 5.44, 46.67], [4.13, 5.42, 44.66], [1.92, 7.42, 44.67], [2.11, 7.35, 42.7], [3.93, 7.42, 42.71], [1.92, 5.47, 42.71], [4.12, 5.42, 40.72], [1.92, 7.42, 40.73], [2.11, 7.35, 38.74], [3.93, 7.42, 38.75], [1.92, 5.47, 38.75], [4.12, 5.42, 36.77], [1.92, 7.42, 36.77], [2.12, 7.38, 34.77], [3.94, 7.42, 34.8], [1.93, 5.43, 34.81], [4.12, 5.45, 32.86], [1.96, 7.36, 32.85], [2.17, 7.48, 30.73], [4.01, 7.15, 30.84], [1.62, 5.34, 30.58], [4.15, 9.37, 48.53], [1.9, 11.35, 48.58], [2.1, 11.34, 46.69], [3.96, 11.34, 46.69], [1.93, 9.38, 46.67], [4.13, 9.36, 44.66], [1.92, 11.36, 44.67], [2.11, 11.29, 42.7], [3.93, 11.36, 42.71], [1.92, 9.41, 42.71], [4.12, 9.36, 40.72], [1.92, 11.36, 40.73], [2.11, 11.29, 38.74], [3.93, 11.36, 38.75], [1.92, 9.41, 38.75], [4.12, 9.36, 36.77], [1.92, 11.36, 36.77], [2.11, 11.33, 34.81], [3.93, 11.34, 34.77], [1.92, 9.41, 34.76], [4.14, 9.33, 32.78], [1.96, 11.44, 32.78], [2.03, 11.3, 30.9], [4.07, 11.37, 30.64], [2.02, 9.42, 30.95]], "largest_force_eV_per_A": 0.075}, "notes_on_the_results": {"warnings": ["The slab of NbFeSb carries a field, by which its levels are put 0.15 eV lower at the interface than in its middle. The values are less sure for that.", "Alone, the slab of NbFeSb has states deep in its gap, as a face that isn't fully reconstructed does. Its bare levels, the dipole and the work may therefore be far from a real surface's, and so may the line-up where the crystals hardly bond.", "In the slab of BaTiO₃, the elements' potentials have shifted from the bulk's by amounts that differ by 0.40 eV, and their mean places its edges.", "In r²SCAN's narrower gaps the two crystals' bands overlap, so charge that passes between them may make the offsets too small."]}, "run_times": ["structure search with the learned potential PET-MAD and D3 (141 atoms): 420 s on 16 vCPUs (AMD EPYC).", "r²SCAN+rVV10 potentials and edges of a bulk crystal in our DFT code, 2 runs (3 to 5 atoms): 3 to 7 s each on 16 vCPUs (AMD EPYC, Intel Xeon).", "HSE06 band edges of a bulk crystal in our DFT code, 2 runs (3 to 5 atoms): 11 to 14 s each on 16 vCPUs (AMD EPYC, Intel Xeon).", "r²SCAN+rVV10 relaxation of a slab in our DFT code (141 atoms): 1,469 s on 16 vCPUs (AMD EPYC).", "r²SCAN+rVV10 single point of a slab in our DFT code, 5 runs (66 to 141 atoms): 50 to 691 s each on 16 vCPUs (AMD EPYC, Intel Xeon).", "r²SCAN+rVV10 relaxation of a slab in our DFT code, 4 runs (66 to 141 atoms): 64 to 474 s each on 16 vCPUs (AMD EPYC, Intel Xeon)."]}